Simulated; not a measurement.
{"reaction": "SiH2I2 + SiH4 → SiH3SiHI2 + H2", "what": "Silylation in the gas: the SiH3 of SiH4 takes the place of H on Si, and that leaves with its H.", "about": "One reaction of two uncharged molecules in the gas. The first is a precursor for atomic layer or chemical vapour deposition, a fragment of one or the product of its earlier exchanges, and the other a co-reactant, etchant, by-product or radical that it may meet. Such reactions run where doses overlap, and are only analogues of those on a surface. The reaction was listed by rule, so the same pair may react faster in another way, and its molecules may never have been made. Each is taken as a monomer, though some, such as BH3 and many of Al's, dimerise. Formulas show which atoms are joined, and no multiple bonds.", "method": {"program": "PySCF 2.15.1, in Gaussian basis sets with density fitting. Elements beyond Kr have scalar-relativistic core potentials, and lighter ones no relativity.", "search": "The learned potential OrbMol-v2 searched each molecule's shapes, conformers and spins. It sought the path from random guesses with the bonds half made, and by drawing the free molecules together, and followed each saddle down on both sides. Isomers of one complex are taken to interconvert freely.", "structures": "The lowest few forms of each molecule and the lowest path's saddles were relaxed in ωB97X-D3(BJ), in def2-TZVP with def2-SVP on C and H. So were that path's intermediates, and the reactants' complex and the deepest one where the potential binds them by over 34 kJ/mol, in one whole spin. That functional also gave the harmonic vibrations (by finite differences), the dipoles, the Mayer bond orders and the Hirshfeld charges, whose free atoms are spherical, spin-restricted Hartree–Fock ones.", "energies": "Single points on those structures in def2-TZVPD, with no counterpoise correction. ωB97M-V is the main method, and each molecule has the spin that is lowest in it. Open shells are unrestricted, and so is a singlet saddle, pair's complex or molecule with a partly filled d shell, where ωB97X-D3(BJ) finds that lower. Those states were tested for stability only in that functional, from which the others start. The d⁰ molecules of Cr, Ru and Os were tested too, unless a doubt says otherwise, but are taken as open shells only where all four functionals prefer that by 8 kJ/mol or more, since exact exchange favours it. Other singlet molecules are restricted and untested. r²SCAN has no exact exchange, and usually puts barriers too low. Spin–orbit coupling is left out, but for the levels of free O, OH and halogen atoms, which are from separate first-order PBE0 runs in our DFT code.", "CCSD(T)": "On restricted Hartree–Fock orbitals with a frozen core, in def2-TZVPP, plus MP2's change on going to def2-QZVPP. It isn't extrapolated to a complete basis. Transition metals' outer s and p shells, and the d shells of Ga to Br and In to I, are correlated in these valence bases with no counterpoise correction, which overbinds their saddles and complexes (by up to 26 kJ/mol, or 39%, in a few tests in MP2).", "thermal_terms": "Ideal gases at 1 bar, of rigid rotors with unscaled harmonic vibrations, each in one conformer. The entropy of modes under about 100 cm⁻¹ is damped by Grimme's formula. All the methods share these terms.", "rates": "Transition-state theory from the free reactants over each saddle, with Eckart's tunnelling. That is in series with their meeting, as hard spheres 5 Å across, and with the products' parting, by detailed balance with such a meeting (or for a single product, with its falling apart at kT/h). They're forward rates, in the limit of high pressure, with any complex in a steady state. An error of 10 kJ/mol changes one eightfold at 300 °C. The shared entropies' error can be tenfold too, and isn't in the spread."}, "known_errors": ["Against measurements on small molecules, ωB97M-V missed three of our five marks. Its reaction enthalpies are off by 7 kJ/mol on average (8%) in 27 cases with no transition metal, which passed, and by 20 (24%) in 14 with one, which missed. Its 16 rates of abstraction are off threefold on average, which passed. Its 12 other rates are off twentyfold, and their changes between like cases by 106%, which missed. The worst are its only two of transition metals: Ti(NMe2)4 with NH3 is ten million times too slow, for no known reason, and Fe(CO)4 with H2, which changes spin, 20,000 times too fast. Its 20 activation energies are off by 7 kJ/mol (42%), which missed. In that order CCSD(T), which lacks that Ti case, is off by 6%, 16%, elevenfold, eightfold and 21%. Four more cases have no calculated rate. Nearly all the rates are of silanes and germanes, and none is of Mo, W, Ru, Rh or Ir, nor of an exchange between centres, a silylation, an addition to an oxo or a transfer of O.", "In 47 random cases with a rate, most of them small, a separate search from other random starts gave one over ten times higher in 1 (2%), by 300,000 times, and over ten times lower in 2.", "DFT refines only the potential's lowest saddle for a stage, unless that fails. "], "molecules": {"SiH2I2": {"spin": "singlet", "reacting_bonds": ["Si–H 1.48 Å, order 0.94"], "charges_e": ["Si +0.24"], "dipole_D": 0.84, "symmetry_number": 2}, "SiH4": {"spin": "singlet", "reacting_bonds": ["H–Si 1.48 Å, order 0.96"], "dipole_D": 0.0, "symmetry_number": 12}, "SiH3SiHI2": {"spin": "singlet", "reacting_bonds": ["Si–Si 2.32 Å, order 0.93"], "charges_e": ["Si +0.16"], "dipole_D": 1.24, "symmetry_number": 1}, "H2": {"spin": "singlet", "reacting_bonds": ["H–H 0.76 Å, order 1.00"], "dipole_D": 0.0, "symmetry_number": 2}}, "reaction_enthalpy_at_298_K_kJ_mol": {"ωB97M-V": 9.3, "PW6B95-D3(BJ)": 0.6, "PBE0-D3(BJ)": -4.6, "r²SCAN-D4": -1.4, "CCSD(T)": 4.6, "range": "13.9 kJ/mol, of values near zero", "signs": "differ"}, "of_which_zero_point_kJ_mol": -11.2, "reaction_entropy_at_298_K_J_mol_K": -11.7, "ωB97M-V_reaction_free_energy_at_1_bar_kJ_mol": {"100 °C": 14.0, "200 °C": 15.1, "300 °C": 16.0, "400 °C": 16.6}, "paths": [{"whole_spin": "singlet", "tries": 192, "path": "The lowest found. A lower one may exist.", "stages": [{"saddle_between": "the reactants' complex and the products' complex, by descents in DFT", "imaginary_mode_cm-1": "1354i", "enthalpy_over_the_free_reactants_at_298_K_kJ_mol": {"ωB97M-V": 272.8, "PW6B95-D3(BJ)": 253.2, "PBE0-D3(BJ)": 238.0, "r²SCAN-D4": 242.2, "CCSD(T)": 276.2, "range": "38.2 kJ/mol, 15% of their mean size", "signs": "agree"}, "of_which_zero_point_kJ_mol": 1.0, "entropy_at_298_K_J_mol_K": -134.6, "parting": ["Si–H 1.63 Å, order 0.57", "H–Si 1.79 Å, order 0.31"], "forming": ["Si–Si 2.57 Å, order 0.53", "H–H 1.21 Å, order 0.23"], "other_bonds_between_the_two": ["Si–H 1.58 Å, order 0.41"], "charge_on_the_first_reactants_atoms_e": -0.13, "structure_Å": "I 0.00 0.00 0.00; Si -0.33 -0.63 -2.45; H -0.72 -1.23 -3.92; H 1.06 -1.05 -2.69; I -1.57 1.36 -3.09; Si -1.70 -2.54 -1.41; H -2.36 -3.55 -2.29; H -1.18 -1.85 -2.98; H -2.72 -1.78 -0.67; H -0.67 -3.20 -0.59"}]}], "rates": {"°C": [100, 200, 300, 400], "log10_rate_constant_cm3_per_molecule_and_s": {"ωB97M-V": [-51.0, -43.1, -37.8, -34.0], "PW6B95-D3(BJ)": [-48.3, -40.9, -36.0, -32.5], "PBE0-D3(BJ)": [-46.1, -39.2, -34.6, -31.3], "r²SCAN-D4": [-46.7, -39.7, -35.0, -31.6], "CCSD(T)": [-51.5, -43.4, -38.1, -34.3], "range": [5.4, 4.2, 3.5, 3.0]}, "ωB97M-V_log10_chance_per_collision": [-41.6, -33.7, -28.5, -24.8], "ωB97M-V_limited_at_300_°C_by": "a saddle", "ωB97M-V_tunnelling_factor_at_the_highest_saddle": [4.6, 2.3, 1.7, 1.5]}, "run_times": ["search over shapes, conformers and spins, with the learned potential OrbMol-v2, 4 runs (2 to 8 atoms): 12 to 14 s each on 4 vCPUs (AMD EPYC, Intel Xeon).", "ωB97X-D3(BJ) relaxations and vibrations, and single points in four functionals, in PySCF, 3 runs (2 to 5 atoms): 8 to 118 s each on 4 vCPUs (AMD EPYC).", "ωB97X-D3(BJ) relaxations and vibrations, and single points in four functionals, in PySCF (8 atoms): 258 s on 8 vCPUs (AMD EPYC).", "search for a reaction's path, with the learned potential OrbMol-v2, 2 runs (10 atoms): 201 to 278 s each on 16 vCPUs (AMD EPYC).", "ωB97X-D3(BJ) saddle search and vibrations, and single points in four functionals, in PySCF (10 atoms): 728 s on 8 vCPUs (AMD EPYC).", "CCSD(T) in a triple-zeta basis, and MP2 in that and a quadruple-zeta one, in PySCF (10 atoms): 500 s on 16 vCPUs (Intel Xeon).", "CCSD(T) in a triple-zeta basis, and MP2 in that and a quadruple-zeta one, in PySCF, 2 runs (5 to 8 atoms): 122 to 386 s each on 8 vCPUs (AMD EPYC).", "CCSD(T) in a triple-zeta basis, and MP2 in that and a quadruple-zeta one, in PySCF, 2 runs (2 to 5 atoms): 4 to 38 s each on 4 vCPUs (AMD EPYC)."]}